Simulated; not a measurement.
{"reaction": "Ir(hfac)(CO)2 + AlCl3 → IrCl(CO)2 + Al(hfac)Cl2", "what": "Exchange of ligands in the gas: hfac on Ir changes places with Cl on the Al of AlCl3.", "abbreviations": {"hfac": "hexafluoroacetylacetonate, C5HO2F6"}, "about": "One reaction of two uncharged molecules in the gas. The first is a precursor for atomic layer or chemical vapour deposition, a fragment of one or the product of its earlier exchanges, and the other a co-reactant, etchant, by-product or radical that it may meet. Such reactions run where doses overlap, and are only analogues of those on a surface. The reaction was listed by rule, so the same pair may react faster in another way, and its molecules may never have been made. Each is taken as a monomer, though some, such as BH3 and many of Al's, dimerise. Formulas show which atoms are joined, and no multiple bonds.", "method": {"program": "PySCF 2.15.1, in Gaussian basis sets with density fitting. Elements beyond Kr have scalar-relativistic core potentials, and lighter ones no relativity.", "search": "The learned potential OrbMol-v2 searched each molecule's shapes, conformers and spins. It sought the path from random guesses with the bonds half made, and by drawing the free molecules together, and followed each saddle down on both sides. Isomers of one complex are taken to interconvert freely.", "structures": "The lowest few forms of each molecule and the lowest path's saddles were relaxed in ωB97X-D3(BJ), in def2-TZVP with def2-SVP on C and H. So were that path's intermediates, and the reactants' complex and the deepest one where the potential binds them by over 34 kJ/mol, in one whole spin. That functional also gave the harmonic vibrations (by finite differences), the dipoles, the Mayer bond orders and the Hirshfeld charges, whose free atoms are spherical, spin-restricted Hartree–Fock ones.", "energies": "Single points on those structures in def2-TZVPD, with no counterpoise correction. ωB97M-V is the main method, and each molecule has the spin that is lowest in it. Open shells are unrestricted, and so is a singlet saddle, pair's complex or molecule with a partly filled d shell, where ωB97X-D3(BJ) finds that lower. Those states were tested for stability only in that functional, from which the others start. The d⁰ molecules of Cr, Ru and Os were tested too, unless a doubt says otherwise, but are taken as open shells only where all four functionals prefer that by 8 kJ/mol or more, since exact exchange favours it. Other singlet molecules are restricted and untested. r²SCAN has no exact exchange, and usually puts barriers too low. Spin–orbit coupling is left out, but for the levels of free O, OH and halogen atoms, which are from separate first-order PBE0 runs in our DFT code.", "thermal_terms": "Ideal gases at 1 bar, of rigid rotors with unscaled harmonic vibrations, each in one conformer. The entropy of modes under about 100 cm⁻¹ is damped by Grimme's formula. All the methods share these terms.", "rates": "Transition-state theory from the free reactants over each saddle, with Eckart's tunnelling. That is in series with their meeting, as hard spheres 5 Å across, and with the products' parting, by detailed balance with such a meeting (or for a single product, with its falling apart at kT/h). They're forward rates, in the limit of high pressure, with any complex in a steady state. An error of 10 kJ/mol changes one eightfold at 300 °C. The shared entropies' error can be tenfold too, and isn't in the spread."}, "known_errors": ["Against measurements on small molecules, ωB97M-V missed three of our five marks. Its reaction enthalpies are off by 7 kJ/mol on average (8%) in 27 cases with no transition metal, which passed, and by 20 (24%) in 14 with one, which missed. Its 16 rates of abstraction are off threefold on average, which passed. Its 12 other rates are off twentyfold, and their changes between like cases by 106%, which missed. The worst are its only two of transition metals: Ti(NMe2)4 with NH3 is ten million times too slow, for no known reason, and Fe(CO)4 with H2, which changes spin, 20,000 times too fast. Its 20 activation energies are off by 7 kJ/mol (42%), which missed. In that order CCSD(T), which lacks that Ti case, is off by 6%, 16%, elevenfold, eightfold and 21%. Four more cases have no calculated rate. Nearly all the rates are of silanes and germanes, and none is of Mo, W, Ru, Rh or Ir, nor of an exchange between centres, a silylation, an addition to an oxo or a transfer of O.", "In 47 random cases with a rate, most of them small, a separate search from other random starts gave one over ten times higher in 1 (2%), by 300,000 times, and over ten times lower in 2.", "DFT refines only the potential's lowest saddle for a stage, unless that fails. "], "molecules": {"Ir(hfac)(CO)2": {"spin": "singlet", "reacting_bonds": ["Ir–O 2.05 Å, order 0.44; summed over that group's 2 donor atoms, 0.88"], "charges_e": ["Ir +0.10"], "dipole_D": 0.32, "symmetry_number": 2}, "AlCl3": {"spin": "singlet", "reacting_bonds": ["Al–Cl 2.07 Å, order 1.27"], "charges_e": ["Al +0.54"], "dipole_D": 0.0, "symmetry_number": 6}, "IrCl(CO)2": {"spin": "singlet", "reacting_bonds": ["Ir–Cl 2.23 Å, order 0.98"], "charges_e": ["Ir +0.11"], "dipole_D": 1.59, "symmetry_number": 2}, "Al(hfac)Cl2": {"spin": "singlet", "reacting_bonds": ["Al–O 1.83 Å, order 0.73; summed over that group's 2 donor atoms, 1.45"], "charges_e": ["Al +0.49"], "dipole_D": 3.91, "symmetry_number": 2}}, "reaction_enthalpy_at_298_K_kJ_mol": {"ωB97M-V": -18.1, "PW6B95-D3(BJ)": -24.5, "PBE0-D3(BJ)": -24.8, "r²SCAN-D4": -26.5, "range": "8.4 kJ/mol, 36% of their mean size", "signs": "agree"}, "of_which_zero_point_kJ_mol": -0.6, "reaction_entropy_at_298_K_J_mol_K": 20.3, "ωB97M-V_reaction_free_energy_at_1_bar_kJ_mol": {"100 °C": -25.4, "200 °C": -27.0, "300 °C": -28.6, "400 °C": -30.1}, "paths": [{"whole_spin": "singlet", "tries": 192, "path": "The lowest found. A lower one may exist.", "stages": [{"saddle_between": "the reactants' complex and an intermediate with both the old and the new bonds, by descents on the potential, whose saddle is like this one", "imaginary_mode_cm-1": "63i", "enthalpy_over_the_free_reactants_at_298_K_kJ_mol": {"ωB97M-V": -57.4, "PW6B95-D3(BJ)": -48.3, "PBE0-D3(BJ)": -46.3, "r²SCAN-D4": -46.5, "range": "11.1 kJ/mol, 22% of their mean size", "signs": "agree"}, "of_which_zero_point_kJ_mol": 1.7, "entropy_at_298_K_J_mol_K": -188.6, "parting": ["Ir–O 2.10 Å, order 0.33; summed over that group's 2 donor atoms, 0.46", "Al–Cl 2.16 Å, order 0.94"], "forming": ["Ir–Cl 2.69 Å, order 0.26", "Al–O 1.85 Å, order 0.59"], "charge_on_the_first_reactants_atoms_e": 0.24, "structure_Å": "Ir 0.00 0.00 0.00; C 1.42 0.48 -1.05; O 2.31 0.76 -1.71; C -0.47 1.79 0.09; O -0.76 2.88 0.17; O 0.59 -2.02 0.01; C 0.77 -2.75 0.99; C 0.55 -2.44 2.37; H 1.01 -3.08 3.12; C -0.26 -1.42 2.78; O -0.95 -0.63 1.99; C -0.40 -1.09 4.27; F -1.65 -0.74 4.57; F 0.41 -0.05 4.55; F -0.03 -2.12 5.05; C 1.34 -4.16 0.69; F 1.56 -4.34 -0.61; F 0.48 -5.09 1.11; F 2.50 -4.32 1.35; Al -2.77 -0.68 1.64; Cl -2.51 -0.83 -0.50; Cl -3.48 -2.46 2.49; Cl -3.55 1.17 2.19"}, {"saddle_between": "an intermediate with both the old and the new bonds and the products' complex, by descents on the potential, whose saddle is like this one", "imaginary_mode_cm-1": "102i", "enthalpy_over_the_free_reactants_at_298_K_kJ_mol": {"ωB97M-V": -70.4, "PW6B95-D3(BJ)": -74.0, "PBE0-D3(BJ)": -63.1, "r²SCAN-D4": -62.6, "range": "11.4 kJ/mol, 17% of their mean size", "signs": "agree"}, "of_which_zero_point_kJ_mol": 2.2, "entropy_at_298_K_J_mol_K": -191.6, "parting": ["Ir–O 2.36 Å, order 0.09", "Al–Cl 2.37 Å, order 0.62"], "forming": ["Ir–Cl 2.37 Å, order 0.53", "Al–O 1.88 Å, order 0.58; summed over that group's 2 donor atoms, 1.15"], "other_bonds_between_the_two": ["Ir–Cl 2.84 Å, order 0.17"], "charge_on_the_first_reactants_atoms_e": 0.13, "structure_Å": "Ir 0.00 0.00 0.00; C -1.14 1.16 0.82; O -1.88 1.88 1.31; C 1.18 0.21 1.42; O 1.91 0.31 2.29; O 1.43 -0.71 -1.73; C 2.68 -0.52 -2.02; C 3.52 -1.47 -2.55; H 4.55 -1.22 -2.78; C 3.04 -2.80 -2.71; O 1.88 -3.18 -2.52; C 4.02 -3.92 -3.16; F 5.28 -3.47 -3.22; F 3.67 -4.35 -4.38; F 3.97 -4.94 -2.31; C 3.21 0.89 -1.69; F 3.37 1.01 -0.36; F 2.35 1.82 -2.10; F 4.39 1.11 -2.28; Al 0.28 -2.13 -2.19; Cl 0.02 -2.84 -0.18; Cl -1.36 -0.44 -1.89; Cl -0.53 -2.74 -4.04"}], "lowest_complexes_found": [{"what": "the products' complex", "enthalpy_over_the_free_reactants_at_298_K_kJ_mol": {"ωB97M-V": -149.1, "PW6B95-D3(BJ)": -149.5, "PBE0-D3(BJ)": -146.9, "r²SCAN-D4": -140.1, "range": "9.4 kJ/mol, 6% of their mean size", "signs": "agree"}, "entropy_at_298_K_J_mol_K": -168.0, "parting": ["Ir–O 4.70 Å, order 0.00", "Al–Cl 2.32 Å, order 0.67"], "forming": ["Ir–Cl 2.37 Å, order 0.51", "Al–O 1.84 Å, order 0.73; summed over that group's 2 donor atoms, 1.38"], "other_bonds_between_the_two": ["Ir–Cl 2.38 Å, order 0.47"], "charge_on_the_first_reactants_atoms_e": 0.01}, {"what": "an intermediate with both the old and the new bonds", "enthalpy_over_the_free_reactants_at_298_K_kJ_mol": {"ωB97M-V": -98.0, "PW6B95-D3(BJ)": -97.7, "PBE0-D3(BJ)": -91.1, "r²SCAN-D4": -91.1, "range": "6.9 kJ/mol, 7% of their mean size", "signs": "agree"}, "entropy_at_298_K_J_mol_K": -173.2, "parting": ["Ir–O 2.09 Å, order 0.28", "Al–Cl 2.24 Å, order 0.78"], "forming": ["Ir–Cl 2.40 Å, order 0.44", "Al–O 1.79 Å, order 0.76; summed over that group's 2 donor atoms, 0.79"], "charge_on_the_first_reactants_atoms_e": 0.12}, {"what": "the reactants' complex", "enthalpy_over_the_free_reactants_at_298_K_kJ_mol": {"ωB97M-V": -65.7, "PW6B95-D3(BJ)": -57.3, "PBE0-D3(BJ)": -52.1, "r²SCAN-D4": -52.2, "range": "13.6 kJ/mol, 24% of their mean size", "signs": "agree"}, "entropy_at_298_K_J_mol_K": -176.7, "parting": ["Ir–O 2.10 Å, order 0.35; summed over that group's 2 donor atoms, 0.61", "Al–Cl 2.12 Å, order 1.10"], "forming": ["Ir–Cl 3.12 Å, order 0.10", "Al–O 1.92 Å, order 0.52"], "charge_on_the_first_reactants_atoms_e": 0.3}]}], "rates": {"°C": [100, 200, 300, 400], "log10_rate_constant_cm3_per_molecule_and_s": {"ωB97M-V": [-9.7, -10.2, -11.1, -11.8], "PW6B95-D3(BJ)": [-10.0, -11.0, -11.9, -12.5], "PBE0-D3(BJ)": [-10.1, -11.2, -12.1, -12.6], "r²SCAN-D4": [-10.1, -11.2, -12.0, -12.6], "range": [0.4, 1.0, 1.0, 0.8]}, "ωB97M-V_log10_chance_per_collision": [0.0, -0.5, -1.5, -2.3], "ωB97M-V_limited_at_300_°C_by": "a saddle", "ωB97M-V_tunnelling_factor_at_the_highest_saddle": [1.0, 1.0, 1.0, 1.0]}, "doubts": ["Some of these results are doubtful; see the notes after them."], "notes_on_the_results": {"doubts": ["Its highest saddle lies below the free reactants in electronic energy, where transition-state theory overstates the rate. No barrier was sought on the way into the complex before it."]}, "run_times": ["search over shapes, conformers and spins, with the learned potential OrbMol-v2, 4 runs (4 to 19 atoms): 13 to 81 s each on 4 vCPUs (AMD EPYC).", "ωB97X-D3(BJ) relaxations and vibrations, and single points in four functionals, in PySCF, 2 runs (17 to 19 atoms): 1,376 to 2,594 s each on 32 vCPUs (AMD EPYC).", "ωB97X-D3(BJ) relaxations and vibrations, and single points in four functionals, in PySCF (4 atoms): 68 s on 4 vCPUs (AMD EPYC).", "ωB97X-D3(BJ) relaxations and vibrations, and single points in four functionals, in PySCF (6 atoms): 1,696 s on 16 vCPUs (AMD EPYC).", "search for a reaction's path, with the learned potential OrbMol-v2, 3 runs (23 atoms): 1,053 to 1,482 s each on 16 vCPUs (AMD EPYC).", "ωB97X-D3(BJ) saddle search and vibrations, and single points in four functionals, in PySCF, 2 runs (23 atoms): 5,788 to 7,693 s each on 32 vCPUs (AMD EPYC, Intel Xeon).", "ωB97X-D3(BJ) relaxation of a complex, its vibrations, and single points in four functionals, in PySCF, 3 runs (23 atoms): 9,421 to 10,751 s each on 32 vCPUs (AMD EPYC)."]}